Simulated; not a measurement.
{"series": "Single impacts of Ar at 50 eV on amorphous SiO₂ with 1.4 free OH per nm², aimed at point 1 of an evenly scattered sequence", "what_changes": "the angle from the normal", "about": "These values are gathered from the members' own records, and the series may have further members that aren't given here. A pair of members is compared in the methods that have both. The methods disagree on it if two put it in opposite orders, each by more than any stated margin, and it's otherwise too close to tell if one is within that margin. Signs are counted likewise. A percentage is null where the mean size is within the margin. Agreement between methods doesn't show that they're right.", "quantities": [{"quantity": "the share of its energy that the projectile takes away, in %", "methods_and_checks": ["Each value is from one trajectory of a neutral atom into a slab at rest, by Born–Oppenheimer dynamics in VASP in the functional that is named. It hasn't been checked against measurements. The periodic cells are small, which can change what leaves and the damage. Such cells were tested against much larger ones with Ar, on a learned potential. Where either cell lost an atom off its top, both lost as many in about 70%. The counts of broken bonds differed by 28% of their mean. Bonds are judged by distance."], "members": [{"member": "0°", "note": "In r²SCAN: The Ar is reflected, and keeps 1.81 eV (3.6% of its energy). Knocked out through the back: O. The impact reaches the slab's back, so the slab wasn't relaxed. Its own record lists a doubt.", "r²SCAN": 3.6}, {"member": "30°", "note": "In r²SCAN: The Ar is reflected, and keeps 1.62 eV (3.2% of its energy). Nothing else leaves within 416 fs. Once relaxed, atoms of the slab that have moved by over 1 Å: 1 Si, 2 O and 3 H (the deepest began 4.2 Å beneath the host's top), of which 1 took a like atom's place. The furthest move is 2.51 Å. Bonds between its remaining atoms that are broken: 2 Si–O. New ones: 2 Si–O (1.61 to 1.85 Å). Its own record lists a doubt.", "r²SCAN": 3.2}, {"member": "55°", "note": "In r²SCAN: The Ar hasn't left by the end, when it's 0.5 Å above the host's top, with 0.6 eV of kinetic energy. Once relaxed it lies 0.2 Å beneath the host's top, 3.50 Å from the nearest O. Nothing leaves within 535 fs. Once relaxed, atoms of the slab that have moved by over 1 Å: 3 Si, 3 O and 3 H (the deepest began 4.1 Å beneath the host's top), of which 1 took a like atom's place. The furthest move is 4.15 Å. Bonds between its remaining atoms that are broken: 4 Si–O. New ones: 4 Si–O (1.60 to 1.87 Å). Its own record lists a doubt."}, {"member": "75°", "note": "In r²SCAN: The Ar is reflected, and keeps 24.53 eV (49.1% of its energy). Nothing else leaves within 369 fs. Once relaxed, atoms of the slab that have moved by over 1 Å: 1 Si, 2 O and 1 H (the deepest began 1.7 Å beneath the host's top). The furthest move is 1.87 Å. Bonds between its remaining atoms that are broken: 1 Si–O. New ones: 2 Si–O (1.77 to 1.81 Å). Its own record lists a doubt.", "r²SCAN": 49.1}]}, {"quantity": "the projectile's greatest depth beneath the host's highest atom, in Å", "methods_and_checks": ["Each value is from one trajectory of a neutral atom into a slab at rest, by Born–Oppenheimer dynamics in VASP in the functional that is named. It hasn't been checked against measurements."], "members": [{"member": "0°", "note": "Its own record lists a doubt.", "r²SCAN": 4.6}, {"member": "30°", "note": "Its own record lists a doubt.", "r²SCAN": 5.39}, {"member": "55°", "note": "Its own record lists a doubt.", "r²SCAN": 3.45}, {"member": "75°", "note": "Its own record lists a doubt.", "r²SCAN": 0.42}]}, {"quantity": "the greatest kinetic energy of any of the slab's atoms, in eV", "methods_and_checks": ["Each value is from one trajectory of a neutral atom into a slab at rest, by Born–Oppenheimer dynamics in VASP in the functional that is named. It hasn't been checked against measurements."], "members": [{"member": "0°", "note": "Its own record lists a doubt.", "r²SCAN": 23.75}, {"member": "30°", "note": "Its own record lists a doubt.", "r²SCAN": 7.12}, {"member": "55°", "note": "Its own record lists a doubt.", "r²SCAN": 19.61}, {"member": "75°", "note": "Its own record lists a doubt.", "r²SCAN": 8.13}]}, {"quantity": "the potential energy at the step with the greatest force on the projectile, in eV", "methods_and_checks": ["Single points in VASP on structures from one r²SCAN trajectory for each member, counted from the slab at rest and the projectile far away. All the methods share those structures, and what an impact leaves is partly chance, so their agreement doesn't make a jump between members a trend. No such energy has been checked against a measurement."], "members": [{"member": "0°", "note": "Its own record lists a doubt.", "r²SCAN": 16.64, "r²SCAN+rVV10": 16.52, "PBEsol": 15.68, "RPBE": 16.87}, {"member": "30°", "note": "Its own record lists a doubt.", "r²SCAN": 22.39, "r²SCAN+rVV10": 22.18, "PBEsol": 21.58, "RPBE": 23.48}, {"member": "55°", "note": "Its own record lists a doubt.", "r²SCAN": 20.68, "r²SCAN+rVV10": 20.45, "PBEsol": 19.55, "RPBE": 21.31}, {"member": "75°", "note": "Its own record lists a doubt.", "r²SCAN": 19.0, "r²SCAN+rVV10": 18.86, "PBEsol": 18.41, "RPBE": 19.88}], "agreement": {"margin": 0.2, "all methods": {"on_each_member's_sign": {"agree": 4, "disagree": 0}, "on_each_pair's_order": {"agree": 6, "disagree": 0}}, "r²SCAN+rVV10 against r²SCAN": {"on_each_member's_sign": {"agree": 4, "disagree": 0}, "on_each_pair's_order": {"agree": 6, "disagree": 0}, "mean_difference": -0.175, "mean_absolute_difference_as_percent_of_the_mean_size": 0.9, "mean_absolute_difference_in_changes_between_members_as_percent_of_their_mean_size": 2.1}, "PBEsol against r²SCAN": {"on_each_member's_sign": {"agree": 4, "disagree": 0}, "on_each_pair's_order": {"agree": 6, "disagree": 0}, "mean_difference": -0.873, "mean_absolute_difference_as_percent_of_the_mean_size": 4.4, "mean_absolute_difference_in_changes_between_members_as_percent_of_their_mean_size": 9.4}, "RPBE against r²SCAN": {"on_each_member's_sign": {"agree": 4, "disagree": 0}, "on_each_pair's_order": {"agree": 6, "disagree": 0}, "mean_difference": 0.707, "mean_absolute_difference_as_percent_of_the_mean_size": 3.6, "mean_absolute_difference_in_changes_between_members_as_percent_of_their_mean_size": 14.9}}}, {"quantity": "the lasting energy of the relaxed slab and of all that left it, in eV", "methods_and_checks": ["Single points in VASP on structures from one r²SCAN trajectory for each member, counted from the slab at rest and the projectile far away. All the methods share those structures, and what an impact leaves is partly chance, so their agreement doesn't make a jump between members a trend. No such energy has been checked against a measurement. The periodic cells are small, which can change what leaves and the damage. Such cells were tested against much larger ones with Ar, on a learned potential. Where either cell lost an atom off its top, both lost as many in about 70%. The counts of broken bonds differed by 28% of their mean. Bonds are judged by distance."], "members": [{"member": "0°", "note": "The impact reaches the slab's back, so the slab wasn't relaxed. Its own record lists a doubt."}, {"member": "30°", "note": "Its own record lists a doubt.", "r²SCAN": 4.81, "r²SCAN+rVV10": 4.77, "PBEsol": 4.58, "RPBE": 4.57}, {"member": "55°", "note": "Its own record lists a doubt.", "r²SCAN": 5.15, "r²SCAN+rVV10": 5.11, "PBEsol": 4.97, "RPBE": 4.54}, {"member": "75°", "note": "Its own record lists a doubt.", "r²SCAN": 2.28, "r²SCAN+rVV10": 2.23, "PBEsol": 2.14, "RPBE": 2.33}], "agreement": {"margin": 0.3, "all methods": {"on_each_member's_sign": {"agree": 3, "disagree": 0}, "on_each_pair's_order": {"agree": 2, "disagree": 0, "too_close_to_tell": 1}}, "r²SCAN+rVV10 against r²SCAN": {"on_each_member's_sign": {"agree": 3, "disagree": 0}, "on_each_pair's_order": {"agree": 3, "disagree": 0}, "mean_difference": -0.0433, "mean_absolute_difference_as_percent_of_the_mean_size": 1.1, "mean_absolute_difference_in_changes_between_members_as_percent_of_their_mean_size": 0.3}, "PBEsol against r²SCAN": {"on_each_member's_sign": {"agree": 3, "disagree": 0}, "on_each_pair's_order": {"agree": 3, "disagree": 0}, "mean_difference": -0.183, "mean_absolute_difference_as_percent_of_the_mean_size": 4.5, "mean_absolute_difference_in_changes_between_members_as_percent_of_their_mean_size": 3.1}, "RPBE against r²SCAN": {"on_each_member's_sign": {"agree": 3, "disagree": 0}, "on_each_pair's_order": {"agree": 2, "disagree": 0, "too_close_to_tell": 1}, "mean_difference": -0.267, "mean_absolute_difference_as_percent_of_the_mean_size": 7.4, "mean_absolute_difference_in_changes_between_members_as_percent_of_their_mean_size": 23.0}}}]}